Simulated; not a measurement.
{"material": "R-3c AlF₃(01-12) on Pbca HfO₂(001)", "family": "junctions of semiconductors and insulators", "design": {"substrate": "HfO2 Pbca", "film": "AlF3", "fit": 1}, "method": "One abrupt interface between two stoichiometric slabs in vacuum, at 0 K, with the film strained to the substrate. Indices are on the axes of each space group's standard setting. Each crystal was relaxed beforehand in r²SCAN+rVV10 in VASP. The learned potential PET-MAD ranked its faces and endings, and with D3 chose the arrangement, and but for magnetic metals and some other magnets set the film's thinning and inner displacements and each slab's far face, which DFT holds as they are. r²SCAN+rVV10 in our DFT code (PAW, 480 eV, dipole correction) relaxed up to 6 Å on each side of the interface, and the same atoms of each slab alone, for up to three pairs of endings. The values are those of the pair with the highest work of separation less the cost of its two cuts, which is the potential's less what the bare slabs gain in DFT. Band edges are those of the unstrained bulk crystals in HSE06, plus any spin–orbit shift from r²SCAN in VASP, lined up by the atoms' potentials in each slab's middle, and followed to the interface along any field there.", "check_against_measurements": {"summary": "The valence offsets were compared with published measurements on 103 pairs, whatever face was measured, and the conduction offsets on 40, many of them derived from measured gaps. They were 0.91 and 0.93 eV off (root mean square). Half of the valence offsets were within 0.38 eV, but 19 missed by over 1 eV, and the worst by 3.9 eV. Sorted afterwards, those with a face that is said to be made neutral by a partly filled plane, or with a warning of a field, did no better than predicting no change, and those with a gap of over 6 eV were about 1.2 eV off. The work and the dipole are unchecked. About a fifth of the library was added after this comparison: most of its magnets, ordered alloys and semimetals, every crystal of over 24 atoms, and those with Pr, Nd or a noble gas.", "properties": {"valence offset": {"bar": "missed, with a mean error in a change of 0.92 eV, against a bar of 0.35 and 1.76 for predicting no change", "least_change_taken_as_resolved": "0.95 eV"}, "conduction offset": {"bar": "missed, with a mean error in a change of 0.70 eV, against a bar of 0.35 and 1.42 for predicting no change", "least_change_taken_as_resolved": "0.95 eV"}}}, "known_limit": "Our DFT code often warns that a k-mesh, which is shifted off Γ, lacks the crystal's symmetry. For 107 bulk crystals with that warning, the HSE06 gaps were within 0.1 eV of VASP's. Its effect on the slabs is untested.", "warnings": ["Nothing tests how far the two crystals would react in time, or whether this interface could be grown. Other faces, endings or oxygen contents can give very different values."], "caution": "Some of these results are doubtful; see the notes after them.", "substrate": {"formula": "HfO2", "space_group": "Pbca", "lattice_lengths_A": [5.037, 9.968, 5.214], "face": "(001)", "cells_in_the_ending": 1, "outer_planes_before_relaxing": "O₂, O₂ at 0.6 Å, Hf₂ at 1.1 Å, Hf₂ at 1.4 Å (the cut goes through a plane of O₄, and leaves it partly filled, with O₂)", "on_the_relaxed_bare_face": "each element's outermost atom lies at a depth of 0.0 Å for O and 1.0 Å for Hf", "hse06_gap_eV": 6.01, "r2scan_rvv10_gap_without_spin_orbit_coupling_eV": 4.88, "spin_orbit_coupling_included": true, "bare_ionisation_energy_eV": 9.21, "bare_electron_affinity_eV": 3.2}, "film": {"formula": "AlF3", "space_group": "R-3c", "lattice_lengths_A": [4.795, 4.795, 12.48], "face": "(01-12)", "cells_in_the_ending": 1, "outer_planes_before_relaxing": "F, F₂ at 1.4 Å, Al₂ at 1.7 Å, F₂ at 2.1 Å (the cut goes through a plane of F₂, and leaves it partly filled, with F)", "on_the_relaxed_bare_face": "each element's outermost atom lies at a depth of 0.0 Å for F and 1.6 Å for Al", "note": "The lattice lengths are the unstrained crystal's, and the bare levels the strained film's.", "hse06_gap_eV": 10.75, "r2scan_rvv10_gap_without_spin_orbit_coupling_eV": 9.22, "spin_orbit_coupling_included": false, "bare_ionisation_energy_eV": 13.64, "bare_electron_affinity_eV": 2.89}, "fit": "2 cells of AlF₃(01-12) on 1 of HfO₂(001), with [01-1-1] along [100], in 50.2 Å² and 180 atoms; the film is strained by +3.9% and +0.8% in the plane and +0.4% along its normal", "values": {"valence_offset_eV": -3.32, "conduction_offset_eV": 1.42, "work_of_separation_J_per_m2": 0.99, "shortest_distance_across_A": 1.88, "interface_dipole_eV": 1.11, "alignment": "straddling (type I), with the lower conduction edge in HfO₂ and the higher valence edge in HfO₂"}, "standard_errors": {}, "definitions": {"valence_offset_eV": "The film's valence edge less the substrate's.", "conduction_offset_eV": "The film's conduction edge less the substrate's.", "work_of_separation_J_per_m2": "The energy to part the interface into two relaxed slabs, with the film still strained.", "shortest_distance_across_A": "The shortest distance between an atom of the substrate and one of the film.", "interface_dipole_eV": "How far joining raises the film's levels against the substrate's, from where a common vacuum level puts them."}, "search": ["the learned potential PET-MAD, with D3's dispersion, relaxed 32 placings, and has a work of separation of 0.97 J/m² for this one", "HfO₂ ends, before relaxing and in one cell of its face, in O₂, O₂ at 0.6 Å, Hf₂ at 1.1 Å, Hf₂ at 1.4 Å (the cut goes through a plane of O₄, and leaves it partly filled, with O₂)", "AlF₃ ends, before relaxing and in one cell of its face, in F, F₂ at 1.4 Å, Al₂ at 1.7 Å, F₂ at 2.1 Å (the cut goes through a plane of F₂, and leaves it partly filled, with F)"], "other_endings": [], "bonding": "shortest distance across 1.88 Å (Al–O, the film's atom first); contacts within 1.17 times their covalent radii and 0.7 Å of both atoms' shortest: Al–O 2.0 per nm² at 1.88 Å, F–Hf 4.0 per nm² at 2.15–2.21 Å", "structure": {"cell_A": [[5.037, 0.0, 0.0], [0.0, 9.968, 0.0], [0.0, 0.0, 53.76]], "symbols": "O O O O Hf Hf Hf Hf O O O O O O O O Hf Hf Hf Hf O O O O O O O O Hf Hf Hf Hf O O O O O O O O Hf Hf Hf Hf O O O O O O O O Hf Hf Hf Hf O O O O O O O O Hf Hf Hf Hf O O O O O O O O Hf Hf Hf Hf O O O O F F F Al Al F F F F F F Al Al F F F F F F Al Al F F F F F F Al Al F F F F F F Al Al F F F F F F Al Al F F F F F F Al Al F F F F F F Al Al F F F F F F Al Al F F F F F F Al Al F F F F F F Al Al F F F F F F Al Al F F F", "substrate_atoms": 84, "positions_from_the_learned_potential_A": [[2.62, 4.96, 7.12], [4.93, 9.94, 7.12], [2.21, 7.79, 7.38], [0.31, 2.81, 7.38], [3.79, 3.78, 8.15], [3.77, 8.76, 8.15], [1.55, 6.2, 8.32], [0.97, 1.21, 8.32], [2.9, 2.09, 8.73], [4.66, 7.07, 8.73], [2.6, 4.78, 9.62], [4.96, 9.77, 9.62], [0.09, 4.8, 9.45], [2.43, 9.78, 9.45], [0.43, 2.19, 10.08], [2.1, 7.17, 10.08], [3.87, 6.12, 10.6], [3.69, 1.14, 10.6], [1.3, 3.84, 10.98], [1.22, 8.82, 10.98], [4.45, 7.86, 11.48], [3.11, 2.87, 11.48], [0.05, 5.19, 12.03], [2.47, 0.21, 12.03], [2.57, 5.25, 12.2], [4.99, 0.27, 12.2], [1.86, 7.89, 12.78], [0.66, 2.9, 12.78], [3.81, 3.84, 13.24], [3.75, 8.82, 13.24], [1.23, 6.13, 13.6], [1.29, 1.15, 13.6], [3.18, 2.08, 14.07], [4.37, 7.07, 14.07], [2.51, 4.75, 14.66], [0.01, 9.73, 14.66], [5.02, 4.75, 14.79], [2.53, 9.73, 14.79], [0.66, 2.08, 15.38], [1.86, 7.07, 15.38], [3.75, 6.13, 15.84], [3.81, 1.15, 15.84], [1.29, 3.84, 16.21], [1.23, 8.82, 16.21], [4.37, 7.89, 16.67], [3.18, 2.9, 16.67], [0.01, 5.22, 17.27], [2.51, 0.23, 17.27], [2.53, 5.22, 17.39], [5.02, 0.23, 17.39], [1.86, 7.89, 17.99], [0.66, 2.9, 17.99], [3.81, 3.84, 18.45], [3.75, 8.82, 18.45], [1.23, 6.13, 18.82], [1.29, 1.15, 18.82], [3.18, 2.08, 19.28], [4.37, 7.07, 19.28], [2.47, 4.74, 19.85], [0.03, 9.72, 19.89], [5.0, 4.77, 20.02], [2.55, 9.75, 20.03], [0.61, 2.07, 20.61], [1.91, 7.1, 20.56], [3.74, 6.14, 21.07], [3.81, 1.11, 21.1], [1.21, 3.84, 21.41], [1.31, 8.84, 21.45], [4.54, 7.83, 21.93], [3.05, 2.86, 21.84], [5.0, 5.16, 22.6], [2.53, 0.21, 22.6], [2.47, 5.2, 22.43], [0.04, 0.18, 22.64], [2.12, 7.83, 23.15], [0.52, 2.87, 23.26], [3.59, 3.74, 23.61], [3.96, 8.68, 23.73], [1.36, 6.17, 23.97], [1.23, 1.23, 24.07], [3.05, 2.0, 24.39], [4.68, 7.06, 24.54], [2.51, 4.84, 24.89], [4.96, 9.88, 25.25], [0.31, 4.6, 46.64], [1.4, 1.45, 45.16], [3.87, 1.19, 45.19], [0.25, 4.99, 45.02], [2.76, 2.46, 44.68], [4.11, 3.6, 44.64], [1.69, 3.87, 44.6], [2.74, 2.0, 43.01], [0.2, 0.35, 43.15], [3.73, 3.89, 41.63], [1.22, 3.51, 41.65], [2.66, 2.46, 41.3], [0.15, 4.96, 41.38], [1.61, 1.01, 41.04], [4.12, 1.41, 41.02], [0.06, 4.52, 39.6], [2.55, 2.89, 39.59], [1.01, 1.42, 38.16], [3.53, 1.01, 38.17], [4.99, 4.95, 37.86], [2.47, 2.46, 37.86], [3.93, 3.5, 37.57], [1.4, 3.91, 37.55], [2.38, 2.02, 36.13], [4.87, 0.4, 36.12], [3.33, 3.91, 34.69], [0.81, 3.51, 34.7], [2.27, 2.46, 34.39], [4.79, 4.95, 34.39], [1.21, 1.01, 34.1], [3.72, 1.41, 34.08], [4.69, 4.52, 32.65], [2.15, 2.89, 32.65], [0.68, 1.38, 31.05], [3.2, 1.03, 31.18], [4.63, 4.96, 30.97], [2.13, 2.47, 30.9], [3.57, 3.54, 30.66], [1.04, 3.9, 30.62], [2.23, 2.19, 29.14], [4.43, 0.17, 29.06], [3.18, 3.79, 27.37], [0.6, 3.56, 27.86], [1.99, 2.37, 27.38], [4.62, 9.88, 27.11], [1.04, 0.85, 27.5], [3.45, 1.34, 27.02], [1.11, 2.48, 25.83], [0.31, 9.58, 46.64], [1.4, 6.44, 45.16], [3.87, 6.17, 45.19], [0.25, 0.01, 45.02], [2.76, 7.45, 44.68], [4.11, 8.58, 44.64], [1.69, 8.85, 44.6], [2.74, 6.98, 43.01], [0.2, 5.34, 43.15], [3.73, 8.88, 41.63], [1.22, 8.5, 41.65], [2.66, 7.45, 41.3], [0.15, 9.94, 41.38], [1.61, 5.99, 41.04], [4.12, 6.4, 41.02], [0.06, 9.5, 39.6], [2.55, 7.88, 39.59], [1.01, 6.4, 38.16], [3.53, 6.0, 38.17], [4.99, 9.93, 37.86], [2.47, 7.44, 37.86], [3.93, 8.48, 37.57], [1.4, 8.89, 37.55], [2.38, 7.01, 36.13], [4.87, 5.39, 36.12], [3.33, 8.89, 34.69], [0.81, 8.49, 34.7], [2.27, 7.44, 34.39], [4.79, 9.94, 34.39], [1.21, 5.99, 34.1], [3.72, 6.4, 34.08], [4.69, 9.5, 32.65], [2.15, 7.88, 32.65], [0.67, 6.39, 31.19], [3.17, 6.01, 31.22], [4.61, 9.91, 30.83], [2.1, 7.44, 30.9], [3.55, 8.45, 30.65], [1.03, 8.86, 30.59], [2.06, 7.07, 29.1], [4.52, 5.4, 29.25], [3.16, 8.8, 27.31], [0.58, 8.39, 27.49], [2.03, 7.37, 27.31], [4.53, 4.91, 27.6], [0.87, 5.88, 27.07], [3.45, 6.23, 27.19], [2.06, 7.52, 25.57]], "relaxed_positions_A": [[2.62, 4.96, 7.12], [4.93, 9.94, 7.12], [2.21, 7.79, 7.38], [0.31, 2.81, 7.38], [3.79, 3.78, 8.15], [3.77, 8.76, 8.15], [1.55, 6.2, 8.32], [0.97, 1.21, 8.32], [2.9, 2.09, 8.73], [4.66, 7.07, 8.73], [2.6, 4.78, 9.62], [4.96, 9.77, 9.62], [0.09, 4.8, 9.45], [2.43, 9.78, 9.45], [0.43, 2.19, 10.08], [2.1, 7.17, 10.08], [3.87, 6.12, 10.6], [3.69, 1.14, 10.6], [1.3, 3.84, 10.98], [1.22, 8.82, 10.98], [4.45, 7.86, 11.48], [3.11, 2.87, 11.48], [0.05, 5.19, 12.03], [2.47, 0.21, 12.03], [2.57, 5.25, 12.2], [4.99, 0.27, 12.2], [1.86, 7.89, 12.78], [0.66, 2.9, 12.78], [3.81, 3.84, 13.24], [3.75, 8.82, 13.24], [1.23, 6.13, 13.6], [1.29, 1.15, 13.6], [3.18, 2.08, 14.07], [4.37, 7.07, 14.07], [2.51, 4.75, 14.66], [0.01, 9.73, 14.66], [5.02, 4.75, 14.79], [2.53, 9.73, 14.79], [0.66, 2.08, 15.38], [1.86, 7.07, 15.38], [3.75, 6.13, 15.84], [3.81, 1.15, 15.84], [1.29, 3.84, 16.21], [1.23, 8.82, 16.21], [4.37, 7.89, 16.67], [3.18, 2.9, 16.67], [0.01, 5.22, 17.27], [2.51, 0.23, 17.27], [2.53, 5.22, 17.39], [5.02, 0.23, 17.39], [1.86, 7.89, 17.99], [0.66, 2.9, 17.99], [3.81, 3.84, 18.45], [3.75, 8.82, 18.45], [1.23, 6.13, 18.82], [1.29, 1.15, 18.82], [3.18, 2.08, 19.28], [4.37, 7.07, 19.28], [2.47, 4.73, 19.85], [0.03, 9.71, 19.89], [4.99, 4.77, 20.02], [2.56, 9.75, 20.02], [0.62, 2.07, 20.61], [1.91, 7.1, 20.57], [3.75, 6.14, 21.07], [3.81, 1.12, 21.1], [1.21, 3.85, 21.4], [1.31, 8.84, 21.45], [4.54, 7.83, 21.93], [3.06, 2.87, 21.82], [5.01, 5.17, 22.58], [2.52, 0.22, 22.58], [2.47, 5.2, 22.43], [0.04, 0.18, 22.64], [2.12, 7.84, 23.15], [0.53, 2.88, 23.25], [3.59, 3.73, 23.6], [3.97, 8.68, 23.74], [1.37, 6.18, 23.96], [1.23, 1.24, 24.07], [3.07, 1.99, 24.37], [4.68, 7.05, 24.52], [2.5, 4.83, 24.9], [4.97, 9.88, 25.27], [0.31, 4.6, 46.64], [1.39, 1.45, 45.16], [3.86, 1.19, 45.19], [0.24, 4.99, 45.02], [2.75, 2.46, 44.68], [4.1, 3.6, 44.64], [1.68, 3.86, 44.6], [2.73, 2.0, 43.01], [0.19, 0.35, 43.16], [3.73, 3.89, 41.64], [1.21, 3.51, 41.65], [2.66, 2.46, 41.3], [0.14, 4.95, 41.38], [1.6, 1.0, 41.04], [4.11, 1.41, 41.02], [0.05, 4.51, 39.6], [2.54, 2.89, 39.6], [1.01, 1.41, 38.16], [3.52, 1.01, 38.17], [4.98, 4.95, 37.86], [2.46, 2.46, 37.86], [3.92, 3.5, 37.57], [1.4, 3.9, 37.55], [2.37, 2.02, 36.13], [4.86, 0.4, 36.13], [3.32, 3.9, 34.69], [0.81, 3.5, 34.7], [2.26, 2.46, 34.39], [4.78, 4.95, 34.39], [1.2, 1.0, 34.1], [3.72, 1.41, 34.08], [4.69, 4.51, 32.66], [2.14, 2.89, 32.66], [0.68, 1.38, 31.06], [3.21, 1.04, 31.19], [4.63, 4.96, 30.97], [2.12, 2.46, 30.9], [3.56, 3.54, 30.68], [1.03, 3.9, 30.63], [2.23, 2.19, 29.15], [4.43, 0.17, 29.07], [3.17, 3.79, 27.38], [0.59, 3.56, 27.85], [1.99, 2.36, 27.39], [4.62, 9.88, 27.12], [1.04, 0.86, 27.52], [3.45, 1.33, 27.03], [1.14, 2.48, 25.82], [0.31, 9.58, 46.64], [1.39, 6.44, 45.16], [3.86, 6.17, 45.19], [0.24, 0.0, 45.02], [2.75, 7.45, 44.68], [4.1, 8.58, 44.64], [1.68, 8.85, 44.6], [2.73, 6.98, 43.01], [0.19, 5.34, 43.16], [3.73, 8.87, 41.64], [1.21, 8.49, 41.65], [2.66, 7.44, 41.3], [0.14, 9.94, 41.38], [1.6, 5.99, 41.04], [4.11, 6.39, 41.02], [0.05, 9.5, 39.6], [2.54, 7.87, 39.6], [1.01, 6.4, 38.16], [3.52, 6.0, 38.17], [4.98, 9.93, 37.86], [2.46, 7.44, 37.86], [3.92, 8.48, 37.57], [1.4, 8.89, 37.55], [2.37, 7.01, 36.13], [4.86, 5.38, 36.13], [3.32, 8.89, 34.69], [0.81, 8.49, 34.7], [2.26, 7.44, 34.39], [4.78, 9.93, 34.39], [1.2, 5.99, 34.1], [3.72, 6.39, 34.08], [4.69, 9.5, 32.66], [2.14, 7.87, 32.66], [0.67, 6.38, 31.2], [3.17, 6.01, 31.23], [4.61, 9.91, 30.83], [2.1, 7.44, 30.9], [3.54, 8.46, 30.66], [1.02, 8.85, 30.6], [2.06, 7.07, 29.11], [4.52, 5.39, 29.25], [3.16, 8.79, 27.32], [0.59, 8.39, 27.5], [2.03, 7.37, 27.32], [4.52, 4.91, 27.6], [0.87, 5.88, 27.08], [3.44, 6.23, 27.2], [2.07, 7.51, 25.58]], "largest_force_eV_per_A": 0.136}, "notes_on_the_results": {"warnings": ["HfO₂'s bare levels, and so the dipole, are those of its partly filled plane, and may be far from a real surface's. So may the line-up, where the crystals hardly bond.", "AlF₃'s bare levels, and so the dipole, are those of its partly filled plane, and may be far from a real surface's. So may the line-up, where the crystals hardly bond."]}, "run_times": ["structure search with the learned potential PET-MAD and D3 (180 atoms): 763 s on 16 vCPUs (AMD EPYC).", "r²SCAN+rVV10 potentials and edges of a bulk crystal in our DFT code, 2 runs (8 to 24 atoms): 9 to 12 s each on 16 vCPUs (AMD EPYC, Intel Xeon).", "HSE06 band edges of a bulk crystal in our DFT code (24 atoms): 25 s on 60 vCPUs (AMD EPYC).", "HSE06 band edges of a bulk crystal in our DFT code (8 atoms): 10 s on 16 vCPUs (Intel Xeon).", "r²SCAN+rVV10 relaxation of a slab in our DFT code, 3 runs (84 to 180 atoms): 94 to 830 s each on 16 vCPUs (AMD EPYC, Intel Xeon).", "r²SCAN+rVV10 single point of a slab in our DFT code, 3 runs (84 to 180 atoms): 18 to 125 s each on 16 vCPUs (AMD EPYC)."]}